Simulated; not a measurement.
{"formula": "RaSr4Ti5O15", "space_group": "P4/mmm", "property": "band gap", "method": {"name": "HSE06, without phonons or spin–orbit coupling, but for the values that name the coupling", "program": "dft", "known_error": "In our tests on 25 oxides of early transition metals to which it gave 2 to 4 eV, HSE06 missed the measured gap, mostly an edge of absorption, by 0.4 eV on average, and was usually too wide."}, "notes": ["Whether the gap is direct is left open, since the calculated cell is nearly 5 copies of a smaller one, whose bands it folds together.", "The change that spin–orbit coupling makes to the gap is from HSE06 made self-consistent with it.", "The remaining notes are on the crystal's structure and ground state.", "Nearly all the compounds of Ra from which the hull is built are copies of like elements' compounds, so a missing competing phase is likelier than usual."], "values": {"band_gap_eV": 3.28, "gap_type": null, "least_direct_gap_eV": null, "band_gap_with_spin_orbit_eV": 3.17}, "structure": {"cell": {"a": 3.936, "c": 19.691}, "sites": [["Ra", "1a", 0, 0, 0], ["Sr", "2g", 0, 0, 0.2037], ["Sr", "2g", 0, 0, 0.4012], ["Ti", "1d", 0.5, 0.5, 0.5], ["Ti", "2h", 0.5, 0.5, 0.1055], ["Ti", "2h", 0.5, 0.5, 0.3026], ["O", "1c", 0.5, 0.5, 0], ["O", "2e", 0, 0.5, 0.5], ["O", "2h", 0.5, 0.5, 0.2037], ["O", "2h", 0.5, 0.5, 0.4012], ["O", "4i", 0, 0.5, 0.1074], ["O", "4i", 0, 0.5, 0.3026]], "relaxed_in": "r²SCAN", "starting_structure": "a guess, made by putting other elements into another crystal's structure, with its cell estimated from like compounds, by learned potentials and a fit to DFT's volumes"}, "ground_state": {"method": "r²SCAN", "program": "dft", "energy_above_hull_meV_per_atom": 9, "band_gap_eV": 2.22, "band_gap_with_spin_orbit_eV": 2.16, "magnetic_order": "none"}, "run_times": {"this_property": ["HSE06 single point with band energies, 2 runs (25 atoms): 19 s (25 k-points, bands at 1 k-point) and 37 s (36 k-points, bands at 3 k-points) on 32 vCPUs (Intel Xeon).", "HSE06+SOC single point with band energies (25 atoms, 25 k-points, bands at 1 k-point): 12 min on 16 vCPUs (Intel Xeon).", "Together these used 3.8 vCPU-hours."]}}